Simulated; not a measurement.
{"material": "I-42d MgSiAs₂(110) on I-42d ZnGeAs₂(110)", "family": "junctions of semiconductors and insulators", "design": {"substrate": "ZnGeAs2", "film": "MgSiAs2", "fit": 1}, "method": "One abrupt interface between two stoichiometric slabs in vacuum, at 0 K, with the film strained to the substrate. Indices are on the axes of each space group's standard setting. Each crystal was relaxed beforehand in r²SCAN+rVV10 in VASP. The learned potential PET-MAD ranked its faces and endings, and with D3 chose the arrangement, and but for magnetic metals and some other magnets set the film's thinning and inner displacements and each slab's far face, which DFT holds as they are. r²SCAN+rVV10 in our DFT code (PAW, 480 eV, dipole correction) relaxed up to 6 Å on each side of the interface, and the same atoms of each slab alone, for up to three pairs of endings. The values are those of the pair with the highest work of separation less the cost of its two cuts, which is the potential's less what the bare slabs gain in DFT. Band edges are those of the unstrained bulk crystals in HSE06, plus any spin–orbit shift from r²SCAN in VASP, lined up by the atoms' potentials in each slab's middle, and followed to the interface along any field there.", "check_against_measurements": {"summary": "The valence offsets were compared with published measurements on 103 pairs, whatever face was measured, and the conduction offsets on 40, many of them derived from measured gaps. They were 0.91 and 0.93 eV off (root mean square). Half of the valence offsets were within 0.38 eV, but 19 missed by over 1 eV, and the worst by 3.9 eV. Sorted afterwards, those with a face that is said to be made neutral by a partly filled plane, or with a warning of a field, did no better than predicting no change, and those with a gap of over 6 eV were about 1.2 eV off. The work and the dipole are unchecked. About a fifth of the library was added after this comparison: most of its magnets, ordered alloys and semimetals, every crystal of over 24 atoms, and those with Pr, Nd or a noble gas.", "properties": {"valence offset": {"bar": "missed, with a mean error in a change of 0.92 eV, against a bar of 0.35 and 1.76 for predicting no change", "least_change_taken_as_resolved": "0.95 eV"}, "conduction offset": {"bar": "missed, with a mean error in a change of 0.70 eV, against a bar of 0.35 and 1.42 for predicting no change", "least_change_taken_as_resolved": "0.95 eV"}}}, "known_limit": "Our DFT code often warns that a k-mesh, which is shifted off Γ, lacks the crystal's symmetry. For 107 bulk crystals with that warning, the HSE06 gaps were within 0.1 eV of VASP's. Its effect on the slabs is untested.", "warnings": ["Nothing tests how far the two crystals would react in time, or whether this interface could be grown. Other faces, endings or oxygen contents can give very different values."], "substrate": {"formula": "ZnGeAs2", "space_group": "I-42d", "lattice_lengths_A": [5.655, 5.655, 11.166], "face": "(110)", "cells_in_the_ending": 1, "outer_planes_before_relaxing": "ZnGeAs₂, ZnGeAs₂ at 2.0 Å", "on_the_relaxed_bare_face": "each element's outermost atom lies at a depth of 0.0 Å for As, 0.8 Å for Zn and 0.8 Å for Ge", "hse06_gap_eV": 1.02, "r2scan_rvv10_gap_without_spin_orbit_coupling_eV": 0.65, "spin_orbit_coupling_included": true, "bare_ionisation_energy_eV": 5.15, "bare_electron_affinity_eV": 4.12}, "film": {"formula": "MgSiAs2", "space_group": "I-42d", "lattice_lengths_A": [5.901, 5.901, 10.67], "face": "(110)", "cells_in_the_ending": 1, "outer_planes_before_relaxing": "MgSiAs, As at 0.3 Å, MgSiAs at 2.2 Å, As at 2.4 Å", "on_the_relaxed_bare_face": "each element's outermost atom lies at a depth of 0.0 Å for As, 0.8 Å for Mg and 0.9 Å for Si", "note": "The lattice lengths are the unstrained crystal's, and the bare levels the strained film's.", "hse06_gap_eV": 1.76, "r2scan_rvv10_gap_without_spin_orbit_coupling_eV": 1.47, "spin_orbit_coupling_included": true, "bare_ionisation_energy_eV": 5.46, "bare_electron_affinity_eV": 3.7}, "fit": "1 cell of MgSiAs₂(110) on 1 of ZnGeAs₂(110), with [1-11] along [1-11], in 44.6 Å² and 92 atoms; the film is strained by +4.7% and −4.2% in the plane and −0.8% along its normal", "values": {"valence_offset_eV": -0.62, "conduction_offset_eV": 0.11, "work_of_separation_J_per_m2": 1.66, "shortest_distance_across_A": 2.38, "interface_dipole_eV": -0.31, "alignment": "between types I and II, as the two conduction edges are nearly level"}, "standard_errors": {}, "definitions": {"valence_offset_eV": "The film's valence edge less the substrate's.", "conduction_offset_eV": "The film's conduction edge less the substrate's.", "work_of_separation_J_per_m2": "The energy to part the interface into two relaxed slabs, with the film still strained.", "shortest_distance_across_A": "The shortest distance between an atom of the substrate and one of the film.", "interface_dipole_eV": "How far joining raises the film's levels against the substrate's, from where a common vacuum level puts them."}, "search": ["the learned potential PET-MAD, with D3's dispersion, relaxed 32 placings, and has a work of separation of 1.68 J/m² for this one", "ZnGeAs₂ ends, before relaxing and in one cell of its face, in ZnGeAs₂, ZnGeAs₂ at 2.0 Å", "MgSiAs₂ ends, before relaxing and in one cell of its face, in MgSiAs, As at 0.3 Å, MgSiAs at 2.2 Å, As at 2.4 Å"], "other_endings": [], "bonding": "shortest distance across 2.38 Å (Si–As, the film's atom first); contacts within 1.17 times their covalent radii and 0.7 Å of both atoms' shortest: Si–As 2.2 per nm² at 2.38 Å, As–Ge 2.2 per nm² at 2.42 Å, As–Zn 2.2 per nm² at 2.47 Å, Mg–As 2.2 per nm² at 2.57 Å", "structure": {"cell_A": [[6.867, 0.0, 0.0], [-2.21, 6.502, 0.0], [0.0, 0.0, 60.48]], "symbols": "As Zn Ge As As Zn Ge As As Zn Ge As As Zn Ge As As Zn Ge As As Zn Ge As As Zn Ge As As Zn Ge As As Zn Ge As As Zn Ge As As Zn Ge As As Zn Ge As As Mg Si As As Mg Si As As Mg Si As As Mg Si As As Mg Si As As Mg Si As As Mg Si As As Mg Si As As Mg Si As As Mg Si As As Mg Si As", "substrate_atoms": 48, "positions_from_the_learned_potential_A": [[1.35, 3.98, 7.5], [-0.75, 3.07, 8.28], [1.51, 6.15, 8.3], [5.85, 0.65, 7.74], [2.32, 0.85, 9.85], [2.26, 3.31, 9.73], [-2.17, 6.49, 9.83], [4.6, 4.05, 9.88], [5.75, 0.8, 11.86], [1.24, 6.5, 11.87], [5.75, 3.24, 11.86], [1.19, 4.05, 11.84], [4.63, 4.06, 13.85], [0.0, -0.0, 13.86], [2.33, 3.25, 13.86], [2.3, 0.81, 13.86], [1.2, 4.07, 15.85], [-1.11, 3.25, 15.86], [3.43, -0.0, 15.86], [5.73, 0.81, 15.86], [2.3, 0.81, 17.85], [2.33, 3.25, 17.86], [0.0, -0.0, 17.86], [4.63, 4.07, 17.86], [5.73, 0.81, 19.85], [1.22, 6.5, 19.86], [-1.11, 3.25, 19.86], [1.19, 4.06, 19.86], [4.63, 4.06, 21.85], [0.0, -0.0, 21.85], [2.33, 3.25, 21.85], [2.3, 0.81, 21.86], [1.2, 4.07, 23.85], [-1.11, 3.25, 23.85], [3.43, 0.0, 23.85], [5.73, 0.81, 23.86], [2.31, 0.81, 25.86], [2.33, 3.25, 25.84], [0.0, 0.01, 25.86], [4.62, 4.07, 25.83], [5.75, 0.82, 27.88], [3.44, 0.01, 27.88], [5.76, 3.26, 27.82], [1.18, 4.07, 27.81], [4.61, 4.09, 29.78], [0.02, 0.02, 29.9], [2.33, 3.28, 29.8], [2.34, 0.83, 29.9], [1.28, 3.97, 52.98], [1.49, 6.39, 52.17], [-0.56, 3.16, 52.07], [6.1, 0.88, 52.52], [4.71, 4.13, 50.67], [2.25, 3.33, 50.58], [-2.16, 6.49, 50.49], [2.25, 0.77, 50.25], [5.72, 0.71, 48.56], [5.73, 3.29, 48.4], [3.47, 0.03, 48.38], [1.3, 4.18, 48.27], [2.4, 0.94, 46.49], [-0.02, 0.05, 46.33], [2.34, 3.28, 46.33], [4.58, 3.98, 46.18], [1.15, 3.98, 44.41], [3.42, 0.05, 44.26], [-1.09, 3.28, 44.26], [5.83, 0.94, 44.11], [4.73, 4.19, 42.35], [2.31, 3.3, 42.19], [0.02, 0.03, 42.2], [2.26, 0.73, 42.04], [5.69, 0.73, 40.28], [-1.12, 3.3, 40.13], [3.45, 0.03, 40.13], [1.29, 4.19, 39.97], [2.4, 0.94, 38.21], [-0.02, 0.05, 38.05], [2.34, 3.28, 38.06], [4.58, 3.98, 37.9], [1.15, 3.99, 36.15], [3.42, 0.06, 35.98], [-1.09, 3.28, 36.0], [5.84, 0.93, 35.81], [4.71, 4.18, 34.11], [2.31, 3.29, 33.96], [0.03, 0.02, 33.89], [2.27, 0.73, 33.75], [5.71, 0.7, 31.95], [5.74, 3.27, 31.94], [1.24, 6.5, 31.83], [1.25, 4.17, 31.78]], "relaxed_positions_A": [[1.35, 3.98, 7.5], [-0.75, 3.07, 8.28], [1.51, 6.15, 8.3], [5.85, 0.65, 7.74], [2.32, 0.85, 9.85], [2.26, 3.31, 9.73], [-2.17, 6.49, 9.83], [4.6, 4.05, 9.88], [5.75, 0.8, 11.86], [1.24, 6.5, 11.87], [5.75, 3.24, 11.86], [1.19, 4.05, 11.84], [4.63, 4.06, 13.85], [0.0, 0.0, 13.86], [2.33, 3.25, 13.86], [2.3, 0.81, 13.86], [1.2, 4.07, 15.85], [-1.11, 3.25, 15.86], [3.43, 0.0, 15.86], [5.73, 0.81, 15.86], [2.3, 0.81, 17.85], [2.33, 3.25, 17.86], [0.0, 0.0, 17.86], [4.63, 4.07, 17.86], [5.73, 0.81, 19.85], [1.22, 6.5, 19.86], [-1.11, 3.25, 19.86], [1.19, 4.06, 19.86], [4.63, 4.06, 21.85], [0.0, 0.0, 21.85], [2.33, 3.25, 21.85], [2.3, 0.81, 21.86], [1.2, 4.07, 23.85], [-1.11, 3.25, 23.85], [3.43, 0.0, 23.85], [5.73, 0.81, 23.86], [2.3, 0.81, 25.86], [2.33, 3.25, 25.84], [0.0, 0.01, 25.86], [4.62, 4.08, 25.83], [5.75, 0.83, 27.87], [3.44, 0.01, 27.87], [5.76, 3.26, 27.81], [1.18, 4.07, 27.82], [4.61, 4.09, 29.78], [0.02, 0.03, 29.89], [2.33, 3.27, 29.8], [2.34, 0.82, 29.9], [1.28, 3.97, 52.99], [1.49, 6.38, 52.19], [-0.57, 3.15, 52.08], [6.09, 0.87, 52.54], [4.71, 4.12, 50.68], [2.25, 3.32, 50.6], [-2.17, 6.49, 50.51], [2.25, 0.77, 50.27], [5.71, 0.71, 48.57], [5.73, 3.28, 48.41], [3.47, 0.03, 48.39], [1.29, 4.18, 48.29], [2.39, 0.93, 46.5], [-0.02, 0.04, 46.35], [2.34, 3.28, 46.35], [4.58, 3.98, 46.2], [1.15, 3.97, 44.43], [3.41, 0.04, 44.28], [-1.1, 3.28, 44.28], [5.83, 0.93, 44.13], [4.72, 4.18, 42.36], [2.31, 3.3, 42.21], [0.01, 0.03, 42.21], [2.25, 0.73, 42.06], [5.68, 0.72, 40.29], [-1.12, 3.29, 40.14], [3.44, 0.03, 40.14], [1.29, 4.18, 39.99], [2.39, 0.93, 38.23], [-0.02, 0.04, 38.07], [2.34, 3.28, 38.07], [4.58, 3.98, 37.92], [1.14, 3.99, 36.17], [3.41, 0.06, 35.99], [-1.09, 3.27, 36.01], [5.84, 0.93, 35.83], [4.72, 4.18, 34.12], [2.31, 3.3, 33.96], [0.02, 0.02, 33.9], [2.26, 0.73, 33.75], [5.71, 0.7, 31.95], [5.73, 3.27, 31.93], [1.24, 6.5, 31.84], [1.25, 4.17, 31.78]], "largest_force_eV_per_A": 0.016}, "run_times": ["structure search with the learned potential PET-MAD and D3 (92 atoms): 229 s on 16 vCPUs (AMD EPYC).", "r²SCAN+rVV10 potentials and edges of a bulk crystal in our DFT code, 2 runs (8 atoms): 7 to 14 s each on 16 vCPUs (Intel Xeon).", "HSE06 band edges of a bulk crystal in our DFT code, 2 runs (8 atoms): 16 to 28 s each on 16 vCPUs (AMD EPYC, Intel Xeon).", "r²SCAN+rVV10 relaxation of a slab in our DFT code, 3 runs (44 to 92 atoms): 70 to 206 s each on 16 vCPUs (AMD EPYC, Intel Xeon).", "r²SCAN+rVV10 single point of a slab in our DFT code, 3 runs (44 to 92 atoms): 41 to 112 s each on 16 vCPUs (AMD EPYC)."]}